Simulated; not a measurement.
{"formula": "Ca2PdPt3", "space_group": "R-3m", "property": "plasma frequency and Fermi velocity", "method": {"name": "r²SCAN", "program": "The DFT code and BoltzTraP2 26.3.1", "known_error": "In our tests on 28 metals, its plasma frequencies missed the measured ones by 13% in the median and were mostly too high, most of all in the magnets Fe and FeSn, at 1.7 and 2.6 times the measured."}, "notes": ["BoltzTraP2 interpolated the bands from 189 irreducible k-points. The sums over the Fermi surface are at 300 K, without spin–orbit coupling. The plasma frequency is Drude's, unscreened. All electrons are taken to have one mean free path λ, which isn't calculated. Correlations that make electrons heavier are left out."], "values": {"plasma_frequency_eV": 4.56, "rms_fermi_velocity_1e5_m_per_s": 4.77, "resistivity_times_mean_free_path_1e-16_ohm_m2": 12.2, "lowest_plasma_frequency_eV": 4.2, "highest_plasma_frequency_eV": 4.73, "resistivity_times_mean_free_path_along_best_axis_1e-16_ohm_m2": 11.3, "resistivity_times_mean_free_path_along_worst_axis_1e-16_ohm_m2": 14.5}, "structure": {"cell": {"a": 5.411, "c": 13.259}, "sites": [["Ca", "6c", 0, 0, 0.3757], ["Pd", "3a", 0, 0, 0], ["Pt", "9d", 0.5, 0, 0.5]], "relaxed_in": "r²SCAN", "starting_structure": "a guess, made by putting other elements into another crystal's structure, and relaxing or resizing it with learned potentials"}, "ground_state": {"method": "r²SCAN", "program": "dft", "energy_above_hull_meV_per_atom": 0, "magnetic_order": "none"}, "notes_on_the_results": {"notes": ["The plasma frequency is 4.73 eV in the ab plane and 4.20 along c, with a root mean square of 4.56. On their own k-mesh, these sums have 0.65 states per eV and atom at the Fermi level.", "The resistivity times λ is 11.3 × 10⁻¹⁶ Ω m² in the ab plane and 14.5 along c, with a harmonic mean of 12.2."]}, "run_times": {"this_property": ["r²SCAN single point with band energies, 2 runs (6 atoms, 432 k-points): 13 s (bands at 85 k-points) and 25 s (bands at 189 k-points) on 4 vCPUs (AMD EPYC).", "r²SCAN single point with band energies (6 atoms, 432 k-points, bands at 320 k-points): 10 s on 16 vCPUs (AMD EPYC).", "BoltzTraP2, band interpolation and Boltzmann transport, 2 runs (6 atoms, 6 bands): 6 s (85 irreducible k-points) and 6 s (189 irreducible k-points) on 4 vCPUs (Intel Xeon).", "Together these used 6.0 vCPU-minutes."]}}